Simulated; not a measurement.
{"material": "Fm-3m LuS(100) on Fm-3m CaS(100)", "family": "metals on semiconductors and insulators", "design": {"substrate": "CaS", "film": "LuS", "fit": 1}, "method": "One abrupt interface between two stoichiometric slabs in vacuum, at 0 K, with the film strained to the substrate. Indices are on the axes of each space group's standard setting. Each crystal was relaxed beforehand in r²SCAN+rVV10 in VASP. The learned potential PET-MAD ranked its faces and endings, and with D3 chose the arrangement, and but for magnetic metals and some other magnets set the film's thinning and inner displacements and each slab's far face, which DFT holds as they are. r²SCAN+rVV10 in our DFT code (PAW, 480 eV, dipole correction) relaxed up to 6 Å on each side of the interface, and the same atoms of each slab alone, for up to three pairs of endings. The values are those of the pair with the highest work of separation less the cost of its two cuts, which is the potential's less what the bare slabs gain in DFT. Band edges are those of the unstrained bulk crystals in HSE06, plus any spin–orbit shift from r²SCAN in VASP, lined up by the atoms' potentials in each slab's middle, and followed to the interface along any field there.", "check_against_measurements": {"summary": "The barriers were compared with published measurements on 249 pairs, whatever face was measured and with a pair's two barriers related by its measured gap, and were 0.45 eV off for electrons and 0.53 for holes (root mean square), with the largest misses on wide gaps. Their differences between two substrates under one metal beat predicting none, though for electrons only narrowly without the gaps of over 5 eV, but those between two metals on one substrate didn't: they were 0.44 eV off against 0.38, though 70% of those measured at 0.2 eV or more had the right sign. The works were compared with those of 62 pairs, mostly from liquid drops on ceramics or glass and then raised by 28% (the median by which the solid metals' calculated surface energies exceed their liquids' measured surface tensions), and were 0.76 J/m² too high on average, most of all on nitrides, SiC and diamond, and their differences were worse than predicting none (1.04 against 0.54 J/m²). The dipole is unchecked. Where two metals' barriers were calculated to differ by 0.65 eV or more, the measured difference was typically a third of that, so a ranking of metals is the calculation's, and may not hold in real contacts. The 25 electron barriers that were calculated at 0.6 eV or less, with 1.5 eV or more for holes, were 0.5 eV too low on average. About a fifth of the library was added after this comparison: most of its magnets, ordered alloys and semimetals, every crystal of over 24 atoms, and those with Pr, Nd or a noble gas. Eleven electron barriers with those metals, seven of them Cr's, were then 0.77 eV off, or 0.43 without Cr on BN, which was 2.2 eV too low. Three more were stopped unfinished.", "properties": {"electron barrier": {"bar": "missed, with an error in a change of substrate of 0.63 eV, against a bar of 0.40 and 1.31 for predicting no change", "least_change_taken_as_resolved": "0.65 eV"}, "hole barrier": {"bar": "missed, with an error in a change of substrate of 0.80 eV, against a bar of 0.40 and 1.71 for predicting no change", "least_change_taken_as_resolved": "0.8 eV"}}, "failed": {"a barrier's change between two metals on one substrate": "an error of 0.44 eV, against a bar of 0.40 and 0.38 for predicting no change", "work of separation": "an error in a change of 1.04 J/m², against a bar of 0.45 and 0.54 for predicting no change"}}, "known_limit": "Against measurements of liquid metals on crystals with a gap, this method's works of separation did worse than predicting no change. They are those of ideal, clean faces, and can be many times the measured ones, above all on diamond, SiC and nitrides. Where our DFT code holds a lanthanide's 4f shell in the core, it uses pslibrary's PAW files with an added f projector. That projector was set by agreement with VASP, so a repeat in VASP isn't wholly independent. Our DFT code often warns that a k-mesh, which is shifted off Γ, lacks the crystal's symmetry. For 107 bulk crystals with that warning, the HSE06 gaps were within 0.1 eV of VASP's. Its effect on the slabs is untested.", "warnings": ["The 4f electrons of Lu are held in the core, as for a trivalent atom, by pslibrary's PAW files with an added f projector that was set by agreement with VASP.", "Nothing tests how far the two crystals would react in time, or whether this interface could be grown. Other faces, endings or oxygen contents can give very different values."], "caution": "Some of these results are doubtful; see the notes after them.", "substrate": {"formula": "CaS", "space_group": "Fm-3m", "lattice_lengths_A": [5.684, 5.684, 5.684], "face": "(100)", "cells_in_the_ending": 1, "outer_planes_before_relaxing": "CaS, CaS at 2.8 Å", "on_the_relaxed_bare_face": "each element's outermost atom lies at a depth of 0.0 Å for S and 0.1 Å for Ca", "hse06_gap_eV": 3.4, "r2scan_rvv10_gap_without_spin_orbit_coupling_eV": 2.75, "spin_orbit_coupling_included": false, "bare_ionisation_energy_eV": 5.33, "bare_electron_affinity_eV": 1.94}, "film": {"formula": "LuS", "space_group": "Fm-3m", "lattice_lengths_A": [5.339, 5.339, 5.339], "face": "(100)", "cells_in_the_ending": 1, "outer_planes_before_relaxing": "LuS, LuS at 2.7 Å", "on_the_relaxed_bare_face": "each element's outermost atom lies at a depth of 0.0 Å for S and 0.4 Å for Lu", "note": "The lattice lengths are the unstrained crystal's, and the bare levels the strained film's.", "bare_work_function_eV": 2.4}, "fit": "9 cells of LuS(100) on 8 of CaS(100), with [01-1] along [001], in 129.2 Å² and 202 atoms; the film is strained by +0.4% and +0.4% in the plane and +0.1% along its normal", "values": {"electron_barrier_eV": 0.28, "hole_barrier_eV": 3.12, "work_of_separation_J_per_m2": 0.49, "shortest_distance_across_A": 3.03, "interface_dipole_eV": 0.18}, "standard_errors": {"electron_barrier_eV": 0.2, "hole_barrier_eV": 0.2, "interface_dipole_eV": 0.2}, "definitions": {"electron_barrier_eV": "The substrate's conduction edge less the Fermi level.", "hole_barrier_eV": "The Fermi level less the substrate's valence edge.", "work_of_separation_J_per_m2": "The energy to part the interface into two relaxed slabs, with the film still strained.", "shortest_distance_across_A": "The shortest distance between an atom of the substrate and one of the film.", "interface_dipole_eV": "How far joining raises the film's levels against the substrate's, from where a common vacuum level puts them.", "standard_errors": "Rough allowances for tied endings, a field in a slab, charge in r²SCAN's bands or a semimetal's gap on the k-mesh. They aren't statistical, and leave out the method's own error."}, "search": ["the learned potential PET-MAD, with D3's dispersion, relaxed 32 placings, and has a work of separation of 0.47 J/m² for this one", "CaS ends, before relaxing and in one cell of its face, in CaS, CaS at 2.8 Å", "LuS ends, before relaxing and in one cell of its face, in LuS, LuS at 2.7 Å"], "other_endings": [], "bonding": "shortest distance across 3.03 Å (S–Ca, the film's atom first); contacts within 1.17 times their covalent radii and 0.7 Å of both atoms' shortest: S–Ca 0.8 per nm² at 3.03 Å, Lu–S 3.1 per nm² at 3.13–3.16 Å, Lu–Ca 7.0 per nm² at 3.49–3.82 Å", "structure": {"cell_A": [[8.039, 8.039, 0.0], [-8.039, 8.039, 0.0], [0.0, 0.0, 44.8]], "symbols": "Ca S Ca S Ca S Ca S Ca S Ca S Ca S Ca S Ca S Ca S Ca S Ca S Ca S Ca S Ca S Ca S Ca S Ca S Ca S Ca S Ca S Ca S Ca S Ca S Ca S Ca S Ca S Ca S Ca S Ca S Ca S Ca S Ca S Ca S Ca S Ca S Ca S Ca S Ca S Ca S Ca S Ca S Ca S Ca S Ca S Ca S Ca S Ca S Ca S Ca S Ca S Ca S Ca S Ca S Ca S Ca S Lu S Lu S Lu S Lu S Lu S Lu S Lu S Lu S Lu S Lu S Lu S Lu S Lu S Lu S Lu S Lu S Lu S Lu S Lu S Lu S Lu S Lu S Lu S Lu S Lu S Lu S Lu S Lu S Lu S Lu S Lu S Lu S Lu S Lu S Lu S Lu S Lu S Lu S Lu S Lu S Lu S Lu S Lu S Lu S Lu S", "substrate_atoms": 112, "positions_from_the_learned_potential_A": [[-4.02, 4.02, 6.92], [-2.01, 6.03, 6.84], [-2.01, 6.03, 9.68], [4.02, 12.06, 9.72], [4.02, 12.06, 12.54], [-2.01, 6.03, 12.54], [-2.01, 6.03, 15.38], [4.02, 12.06, 15.38], [4.02, 12.06, 18.22], [-2.01, 6.03, 18.22], [-2.03, 6.04, 21.03], [4.02, 12.01, 21.08], [-4.02, 4.03, 23.83], [-2.04, 6.06, 23.83], [-4.02, 8.04, 6.92], [-2.01, 10.05, 6.84], [-2.01, 10.05, 9.68], [-4.02, 8.04, 9.72], [-4.02, 8.04, 12.54], [-2.01, 10.05, 12.54], [-2.01, 10.05, 15.38], [-4.02, 8.04, 15.38], [-4.02, 8.04, 18.22], [-2.01, 10.05, 18.22], [-2.03, 10.03, 21.03], [-4.02, 8.04, 21.02], [-4.02, 8.04, 23.82], [-2.04, 10.02, 23.83], [-8.04, 8.04, 6.92], [-6.03, 10.05, 6.84], [-6.03, 10.05, 9.68], [0.0, 16.08, 9.72], [0.0, 0.0, 12.54], [2.01, 2.01, 12.54], [2.01, 2.01, 15.38], [0.0, 0.0, 15.38], [0.0, 0.0, 18.22], [-6.03, 10.05, 18.22], [-6.01, 10.03, 21.03], [8.0, 8.04, 21.08], [-8.03, 8.04, 23.83], [-6.0, 10.02, 23.83], [0.0, 4.02, 6.92], [2.01, 6.03, 6.84], [2.01, 6.03, 9.68], [0.0, 4.02, 9.72], [-0.0, 4.02, 12.54], [2.01, 6.03, 12.54], [2.01, 6.03, 15.38], [-0.0, 4.02, 15.38], [-0.0, 4.02, 18.22], [2.01, 6.03, 18.22], [1.99, 6.01, 21.04], [-0.0, 4.02, 21.06], [-0.0, 4.02, 23.79], [1.95, 5.97, 24.14], [0.0, 8.04, 6.92], [2.01, 10.05, 6.84], [2.01, 10.05, 9.68], [0.0, 8.04, 9.72], [-0.0, 8.04, 12.54], [2.01, 10.05, 12.54], [2.01, 10.05, 15.38], [-0.0, 8.04, 15.38], [0.0, 8.04, 18.22], [2.01, 10.05, 18.22], [1.99, 10.06, 21.04], [0.04, 8.04, 21.08], [-0.01, 8.04, 23.83], [1.95, 10.11, 24.14], [0.0, 12.06, 6.92], [-6.03, 6.03, 6.84], [-6.03, 6.03, 9.68], [0.0, 12.06, 9.72], [0.0, 12.06, 12.54], [-6.03, 6.03, 12.54], [2.01, 14.07, 15.38], [0.0, 12.06, 15.38], [0.0, 12.06, 18.22], [-6.03, 6.03, 18.22], [-6.02, 6.04, 21.03], [0.0, 12.06, 21.06], [-0.0, 12.06, 23.79], [-6.0, 6.06, 23.83], [-4.02, 12.06, 6.92], [-2.01, 14.07, 6.84], [-2.01, 14.07, 9.68], [-4.02, 12.06, 9.72], [-4.02, 12.06, 12.54], [-2.01, 14.07, 12.54], [-2.01, 14.07, 15.38], [-4.02, 12.06, 15.38], [-4.02, 12.06, 18.22], [-2.01, 14.07, 18.22], [-2.0, 14.05, 21.05], [4.02, 4.06, 21.08], [-4.02, 12.05, 23.83], [-1.95, 14.01, 24.13], [4.02, 8.04, 6.92], [-2.01, 2.01, 6.84], [-2.01, 2.01, 9.68], [4.02, 8.04, 9.72], [4.02, 8.04, 12.54], [-2.01, 2.01, 12.54], [6.03, 10.05, 15.38], [4.02, 8.04, 15.38], [4.02, 8.04, 18.22], [-2.01, 2.01, 18.22], [-1.99, 2.02, 21.04], [4.02, 8.04, 21.16], [4.02, 8.04, 23.87], [-1.95, 2.07, 24.14], [-1.33, 8.03, 37.64], [1.35, 8.03, 37.96], [1.35, 8.03, 35.14], [-1.33, 8.03, 35.08], [-1.33, 8.03, 32.45], [1.35, 8.03, 32.45], [1.36, 8.03, 29.76], [-1.33, 8.03, 29.82], [-1.36, 8.03, 27.27], [1.32, 8.03, 27.03], [1.35, 10.71, 37.64], [4.03, 10.71, 37.96], [4.03, 10.71, 35.14], [1.35, 10.71, 35.08], [1.35, 10.71, 32.45], [4.03, 10.71, 32.45], [4.03, 10.7, 29.76], [1.34, 10.71, 29.74], [1.4, 10.65, 27.05], [4.03, 10.74, 27.03], [-4.01, 5.35, 37.64], [-1.33, 5.35, 37.96], [-1.33, 5.35, 35.14], [-4.01, 5.35, 35.08], [-4.01, 5.35, 32.45], [-1.33, 5.35, 32.45], [-1.34, 5.35, 29.76], [-4.01, 5.34, 29.82], [-4.01, 5.38, 27.27], [-1.3, 5.32, 27.05], [1.35, 5.35, 37.64], [4.03, 5.35, 37.96], [4.03, 5.35, 35.14], [1.35, 5.35, 35.08], [1.35, 5.35, 32.45], [4.03, 5.35, 32.45], [4.03, 5.35, 29.76], [1.35, 5.35, 29.74], [1.4, 5.4, 27.05], [4.03, 5.32, 27.03], [4.03, 8.03, 37.64], [6.71, 8.03, 37.96], [6.71, 8.03, 35.14], [4.03, 8.03, 35.08], [4.03, 8.03, 32.45], [6.71, 8.03, 32.45], [6.7, 8.03, 29.76], [4.03, 8.03, 29.88], [4.03, 8.03, 27.38], [6.74, 8.03, 27.02], [-1.33, 2.67, 37.64], [1.35, 2.67, 37.96], [1.35, 2.67, 35.14], [-1.33, 2.67, 35.08], [-1.33, 2.67, 32.45], [1.35, 2.67, 32.45], [1.35, 2.66, 29.76], [-1.33, 2.67, 29.73], [-1.38, 2.62, 27.04], [1.32, 2.7, 27.05], [-4.01, 10.71, 37.64], [-1.33, 10.71, 37.96], [-1.33, 10.71, 35.14], [-4.01, 10.71, 35.08], [-4.01, 10.71, 32.45], [-1.33, 10.71, 32.45], [-1.34, 10.7, 29.76], [-4.01, 10.71, 29.82], [-4.01, 10.67, 27.27], [-1.3, 10.73, 27.05], [-1.33, 13.39, 37.64], [1.35, 13.39, 37.96], [1.35, 13.39, 35.14], [-1.33, 13.39, 35.08], [-1.33, 13.39, 32.45], [1.35, 13.39, 32.45], [1.36, 13.39, 29.76], [-1.33, 13.39, 29.74], [-1.38, 13.43, 27.07], [1.32, 13.35, 27.05], [-6.69, 8.03, 37.64], [-4.01, 8.03, 37.96], [-4.01, 8.03, 35.14], [-6.69, 8.03, 35.08], [-6.69, 8.03, 32.45], [-4.01, 8.03, 32.45], [-4.01, 8.03, 29.72], [-6.69, 8.03, 29.82], [-6.66, 8.02, 27.27], [-4.01, 8.03, 26.89]], "relaxed_positions_A": [[-4.02, 4.02, 6.92], [-2.01, 6.03, 6.84], [-2.01, 6.03, 9.68], [4.02, 12.06, 9.72], [4.02, 12.06, 12.54], [-2.01, 6.03, 12.54], [-2.01, 6.03, 15.38], [4.02, 12.06, 15.38], [4.02, 12.06, 18.22], [-2.01, 6.03, 18.22], [-2.02, 6.04, 21.05], [4.02, 12.03, 21.06], [-4.02, 4.02, 23.85], [-2.03, 6.05, 23.82], [-4.02, 8.04, 6.92], [-2.01, 10.05, 6.84], [-2.01, 10.05, 9.68], [-4.02, 8.04, 9.72], [-4.02, 8.04, 12.54], [-2.01, 10.05, 12.54], [-2.01, 10.05, 15.38], [-4.02, 8.04, 15.38], [-4.02, 8.04, 18.22], [-2.01, 10.05, 18.22], [-2.02, 10.04, 21.05], [-4.02, 8.04, 21.01], [-4.02, 8.04, 23.86], [-2.04, 10.03, 23.82], [-8.04, 8.04, 6.92], [-6.03, 10.05, 6.84], [-6.03, 10.05, 9.68], [0.0, 16.08, 9.72], [0.0, 0.0, 12.54], [2.01, 2.01, 12.54], [2.01, 2.01, 15.38], [0.0, 0.0, 15.38], [0.0, 0.0, 18.22], [-6.03, 10.05, 18.22], [-6.02, 10.04, 21.05], [8.01, 8.04, 21.06], [-8.04, 8.04, 23.85], [-6.01, 10.02, 23.82], [0.0, 4.02, 6.92], [2.01, 6.03, 6.84], [2.01, 6.03, 9.68], [0.0, 4.02, 9.72], [0.0, 4.02, 12.54], [2.01, 6.03, 12.54], [2.01, 6.03, 15.38], [0.0, 4.02, 15.38], [0.0, 4.02, 18.22], [2.01, 6.03, 18.22], [1.99, 6.01, 21.08], [-0.0, 4.02, 21.05], [-0.0, 4.02, 23.84], [1.96, 5.98, 24.06], [0.0, 8.04, 6.92], [2.01, 10.05, 6.84], [2.01, 10.05, 9.68], [0.0, 8.04, 9.72], [0.0, 8.04, 12.54], [2.01, 10.05, 12.54], [2.01, 10.05, 15.38], [0.0, 8.04, 15.38], [0.0, 8.04, 18.22], [2.01, 10.05, 18.22], [1.99, 10.06, 21.08], [0.03, 8.04, 21.06], [0.0, 8.04, 23.85], [1.96, 10.1, 24.06], [0.0, 12.06, 6.92], [-6.03, 6.03, 6.84], [-6.03, 6.03, 9.68], [0.0, 12.06, 9.72], [0.0, 12.06, 12.54], [-6.03, 6.03, 12.54], [2.01, 14.07, 15.38], [0.0, 12.06, 15.38], [0.0, 12.06, 18.22], [-6.03, 6.03, 18.22], [-6.02, 6.04, 21.05], [0.0, 12.06, 21.05], [-0.0, 12.06, 23.84], [-6.01, 6.05, 23.82], [-4.02, 12.06, 6.92], [-2.01, 14.07, 6.84], [-2.01, 14.07, 9.68], [-4.02, 12.06, 9.72], [-4.02, 12.06, 12.54], [-2.01, 14.07, 12.54], [-2.01, 14.07, 15.38], [-4.02, 12.06, 15.38], [-4.02, 12.06, 18.22], [-2.01, 14.07, 18.22], [-1.99, 14.05, 21.08], [4.02, 4.05, 21.06], [-4.02, 12.06, 23.85], [-1.96, 14.02, 24.06], [4.02, 8.04, 6.92], [-2.01, 2.01, 6.84], [-2.01, 2.01, 9.68], [4.02, 8.04, 9.72], [4.02, 8.04, 12.54], [-2.01, 2.01, 12.54], [6.03, 10.05, 15.38], [4.02, 8.04, 15.38], [4.02, 8.04, 18.22], [-2.01, 2.01, 18.22], [-1.99, 2.03, 21.08], [4.02, 8.04, 21.12], [4.02, 8.04, 23.86], [-1.96, 2.06, 24.06], [-1.33, 8.02, 37.6], [1.35, 8.02, 37.92], [1.35, 8.02, 35.1], [-1.33, 8.03, 35.04], [-1.33, 8.02, 32.41], [1.35, 8.02, 32.41], [1.35, 8.02, 29.7], [-1.32, 8.02, 29.81], [-1.37, 8.02, 27.27], [1.32, 8.03, 26.99], [1.35, 10.7, 37.6], [4.03, 10.7, 37.92], [4.03, 10.7, 35.1], [1.35, 10.7, 35.04], [1.35, 10.7, 32.41], [4.03, 10.7, 32.41], [4.03, 10.71, 29.7], [1.35, 10.71, 29.75], [1.41, 10.65, 27.1], [4.03, 10.73, 26.99], [-4.01, 5.34, 37.6], [-1.33, 5.35, 37.92], [-1.33, 5.35, 35.1], [-4.01, 5.35, 35.04], [-4.01, 5.34, 32.41], [-1.33, 5.34, 32.41], [-1.34, 5.35, 29.71], [-4.01, 5.34, 29.81], [-4.01, 5.39, 27.27], [-1.3, 5.32, 27.02], [1.35, 5.34, 37.6], [4.03, 5.35, 37.92], [4.03, 5.35, 35.1], [1.35, 5.35, 35.04], [1.35, 5.34, 32.41], [4.03, 5.34, 32.41], [4.03, 5.34, 29.7], [1.35, 5.34, 29.75], [1.41, 5.4, 27.1], [4.03, 5.31, 26.99], [4.03, 8.02, 37.6], [6.71, 8.02, 37.92], [6.71, 8.02, 35.1], [4.03, 8.03, 35.04], [4.03, 8.02, 32.41], [6.71, 8.02, 32.41], [6.72, 8.02, 29.7], [4.03, 8.02, 29.83], [4.03, 8.02, 27.34], [6.74, 8.03, 26.99], [-1.33, 2.66, 37.6], [1.35, 2.67, 37.92], [1.35, 2.67, 35.1], [-1.33, 2.67, 35.04], [-1.33, 2.66, 32.41], [1.35, 2.66, 32.41], [1.36, 2.66, 29.71], [-1.32, 2.67, 29.75], [-1.39, 2.61, 27.1], [1.33, 2.69, 27.02], [-4.01, 10.7, 37.6], [-1.33, 10.7, 37.92], [-1.33, 10.7, 35.1], [-4.01, 10.7, 35.04], [-4.01, 10.7, 32.41], [-1.33, 10.7, 32.41], [-1.34, 10.7, 29.71], [-4.01, 10.71, 29.81], [-4.01, 10.66, 27.27], [-1.3, 10.73, 27.02], [-1.33, 13.38, 37.6], [1.35, 13.38, 37.92], [1.35, 13.38, 35.1], [-1.33, 13.38, 35.04], [-1.33, 13.38, 32.41], [1.35, 13.38, 32.41], [1.36, 13.39, 29.71], [-1.32, 13.38, 29.75], [-1.38, 13.44, 27.11], [1.33, 13.36, 27.02], [-6.69, 8.02, 37.6], [-4.01, 8.02, 37.92], [-4.01, 8.02, 35.1], [-6.69, 8.03, 35.04], [-6.69, 8.02, 32.41], [-4.01, 8.02, 32.41], [-4.01, 8.02, 29.68], [-6.7, 8.02, 29.81], [-6.65, 8.02, 27.27], [-4.01, 8.03, 26.89]], "largest_force_eV_per_A": 0.019}, "notes_on_the_results": {"warnings": ["The Fermi level has reached r²SCAN's own conduction band, whose carriers hold it back, so the barriers are less sure. The edges are read just behind the relaxed atoms."]}, "run_times": ["structure search with the learned potential PET-MAD and D3 (202 atoms): 161 s on 16 vCPUs (AMD EPYC).", "r²SCAN+rVV10 potentials and edges of a bulk crystal in our DFT code (2 atoms): 4 s on 16 vCPUs (AMD EPYC).", "HSE06 band edges of a bulk crystal in our DFT code (2 atoms): 10 s on 16 vCPUs (Intel Xeon).", "r²SCAN+rVV10 relaxation of a slab in our DFT code, 2 runs (90 to 202 atoms): 399 to 3,835 s each on 16 vCPUs (AMD EPYC).", "r²SCAN+rVV10 single point of a slab in our DFT code (202 atoms): 2,311 s on 60 vCPUs (Intel Xeon).", "r²SCAN+rVV10 relaxation of a slab in our DFT code (112 atoms): 73 s on 16 vCPUs (Intel Xeon).", "r²SCAN+rVV10 single point of a slab in our DFT code (112 atoms): 250 s on 16 vCPUs (AMD EPYC).", "r²SCAN+rVV10 single point of a slab in our DFT code (90 atoms): 262 s on 16 vCPUs (AMD EPYC)."]}